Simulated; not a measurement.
{"title": "Native point defects in Al3Ni", "crystal": {"formula": "Al3Ni", "structure": "space group Pnma", "space group": "Pnma (62)", "r²SCAN conventional cell's edges in Å, and its angles": [6.584, 7.307, 4.767, 90.0, 90.0, 90.0]}, "method": "Plane-wave PAW DFT in our DFT code, in a periodic cell of 128 sites, at the perfect crystal's lattice at 0 K, with no spin–orbit coupling or zero-point energy. The learned potential PET-MAD proposed the starting structures, and gives none of the values. Structures and vibrations are r²SCAN's, without spin, with 0.25 eV of Gaussian smearing and k-points about 0.24 Å⁻¹ apart. Energies are single points on an interpolated mesh that is three times as fine, extrapolated from 0.15 eV of smearing to none, each with a search for lower electronic and magnetic states at 0.33 Å⁻¹. PBEsol and RPBE take those structures, scaled to their own volumes of the crystal. The smooth cutoff's middle is 480 eV in r²SCAN and 360 eV in the others. Each energy is corrected to zero pressure, by r²SCAN's stress and bulk modulus. The vibrations of 3 higher forms were run separately, in 40 minutes on an H100, and aren't among its listed runs.", "lab_check": "This method missed its lab check. The main method differed from the measured values of 12 energies of vacancies' formation and migration by 12% on average; 5 elements' activation energies of self-diffusion by 3% on average; 5 elements' diffusion coefficients at high temperatures by a factor of 6.9 on average (all too low); 7 tracers' activation energies in compounds by 27% on average (5 too high); and 4 tracers' diffusion coefficients in compounds by a factor of 110 on average (all too low). Those are in Al, Co, Cu, Mo, MoSi2, Ni2Si, Ni3Al, NiAl, TiAl and W, and we found no firm value for Ru, Rh or Ir. Only the compounds' tracers were outside our limits. Compounds were taken as exactly stoichiometric, though a slight excess of one element can move their energies by more than these misses.", "our_tests": "In r²SCAN, in five or six crystals of high symmetry, cells of over twice the size moved 24 single defects' formation energies by 2% on average (0.13 eV at most), and 10 vacancies' barriers by 2% (0.08 eV). One of those cells' 9 searches for an interstitial missed its lowest form, by 0.2 eV. Denser k-points moved such energies by under 1% on average, and prefactors by up to threefold. A second search, on another potential, repeated 20 of 20 defects' barriers, and VASP's single points differed on 13 by under 1% on average (0.04 eV at most). A search can still miss a lower form or route. ", "about": "Defects are dilute and in equilibrium, which a real film may be far from at 400 °C or less. All methods take their entropies from r²SCAN's classical harmonic vibrations, with any under 1.0 THz raised to that, and with an even thermal expansion to first order. Electrons' and spins' entropies are left out. A compound's formation energies are effective ones: the slope of the Arrhenius plot of a defect's number at 300 °C, at a fixed composition, which is about zero for the defect that holds an excess. An excess of either element is held in solution, though a real crystal may shed it as another phase. Lengths are in Å, volumes in Å³, charges in e and moments in μB. Bader charges are rough, and are left out where the program found their basins unstable.", "search": "Each unlike site's vacancy or antisite was shaken, and an extra atom was tried in the holes and as dumbbells. DFT relaxed the lowest few of each. A compound's vacancy may fall lower by taking in an atom of the other element, which isn't sought here.", "supercell": [[-13.1669, 0.0, 0.0], [-6.5835, -7.3073, -9.5349], [6.5835, -7.3073, 9.5349]], "perfect crystal, in r²SCAN": {"Al": {"mean Bader charge": 1.48, "mean Bader volume": 8.9}, "Ni": {"mean Bader charge": -4.43, "mean Bader volume": 30.5}}, "sets of far-apart defects that keep the composition, eV": {"the vacancies of one formula unit": {"r²SCAN": 5.63, "PBEsol": 5.82, "RPBE": 5.04}, "one antisite of each kind": {"r²SCAN": 2.77, "PBEsol": 2.66, "RPBE": 2.43}, "Al's vacancy and interstitial": {"r²SCAN": 3.89, "PBEsol": 4.0, "RPBE": 3.57}, "Ni's vacancy and interstitial": {"r²SCAN": 2.29, "PBEsol": 2.21, "RPBE": 2.06}}, "defects": [{"defect": "Al vacancy", "stoichiometric": {"effective formation energy, eV": {"r²SCAN": 1.5, "PBEsol": 1.59, "RPBE": 1.35}, "log10 of its share of the sites at 400 °C": {"r²SCAN": -10.7, "PBEsol": -11.4, "RPBE": -9.6}}, "0.2 at.% more Al": {"effective formation energy, eV": {"r²SCAN": 1.88, "PBEsol": 1.94, "RPBE": 1.68}, "log10 of its share of the sites at 400 °C": {"r²SCAN": -12.4, "PBEsol": -12.9, "RPBE": -11.0}}, "0.2 at.% more Ni": {"effective formation energy, eV": {"r²SCAN": 1.22, "PBEsol": 1.33, "RPBE": 1.11}, "log10 of its share of the sites at 400 °C": {"r²SCAN": -9.4, "PBEsol": -10.2, "RPBE": -8.6}}, "r²SCAN relaxation volume": -1.5, "in r²SCAN": {"parts": [{"part": "Al vacancy", "site's multiplicity and symmetry": "4, .m.", "neighbours": {"Ni": "2 at 2.56, 1 at 2.83", "Al": "2 at 2.63, 2 at 2.78, 2 at 2.85, 2 at 3.08"}, "neighbours in the perfect cell": {"Ni": "1 at 2.43, 1 at 2.47, 1 at 2.68", "Al": "2 at 2.78, 2 at 2.84, 2 at 2.87, 2 at 3.08"}, "neighbours' mean Bader charges": {"Ni": -4.14, "Al": 1.52}}]}, "structure": {"elements, in order": "Al95Ni32", "positions": [[-12.0464, -4.0987, -3.0016], [-12.0467, -6.8623, -3.0016], [-10.9853, -3.2609, -0.6267], [-8.7553, -4.0729, -4.1224], [-1.1185, -7.7203, 7.7934], [-8.7554, -6.8881, -4.1224], [-7.6968, -3.2416, -1.7446], [-4.4108, -7.7322, 8.8925], [-9.8107, -5.4806, -1.9564], [-0.0568, -9.1351, 5.1836], [-3.356, -9.153, 6.7611], [-6.5113, -5.4804, -0.4034], [-5.4473, -4.0682, -3.0184], [-5.4474, -6.8927, -3.0182], [-4.3975, -3.2519, -0.6323], [-15.3615, -4.0592, -4.1643], [-7.7162, -7.7341, 7.7845], [-15.3613, -6.9016, -4.1642], [-14.2878, -3.2832, -1.7706], [2.1873, -7.727, 8.9001], [-3.1909, -5.4804, -1.9675], [-6.655, -9.1386, 5.1685], [3.2283, -9.1377, 6.7433], [-6.5274, -5.4805, 4.3762], [-5.4669, -4.0625, 1.7428], [-5.4668, -6.8984, 1.7428], [-4.4211, -3.24, 4.1384], [-2.1128, -4.111, 0.6481], [-7.7009, -7.7248, -6.5054], [-2.1129, -6.85, 0.6485], [-1.1153, -3.2335, 3.0495], [-10.9981, -7.7213, -5.3916], [-3.2707, -5.4802, 2.7989], [-0.0443, -1.8369, 0.3841], [-3.3515, -1.8384, 1.9879], [-13.1159, -12.7879, -0.4052], [-12.0511, -11.3684, -3.0146], [-5.4673, -6.9, 6.5202], [-10.9944, -10.5363, -0.6424], [-8.7572, -11.3786, -4.1234], [-7.697, -7.7193, -1.7446], [-2.1737, -6.8895, 5.4115], [-7.7018, -10.5479, -1.7415], [-10.9853, -7.7002, -0.6268], [-9.821, -12.7877, -1.9842], [-6.6404, -9.1331, -4.3512], [-9.9397, -9.1154, -2.7738], [-13.118, -5.4803, -5.1731], [-5.4534, -11.3741, 1.7491], [-12.0369, -6.8939, -7.7857], [-4.4146, -10.5468, 4.1433], [-2.1561, -11.3598, 0.6411], [-1.1151, -7.7276, 3.0496], [-8.7396, -6.9084, -8.8939], [-1.1173, -10.5436, 3.0296], [-4.421, -7.7207, 4.1383], [-9.8062, -5.4804, -6.7596], [-0.0441, -9.124, 0.3842], [-3.3513, -9.1227, 1.988], [0.065, -5.4804, 4.4102], [1.0058, -4.1159, 1.6349], [1.0059, -6.8451, 1.6348], [2.1371, -3.271, 4.0816], [-8.716, -4.0549, 0.6399], [-14.2969, -7.7274, -6.5299], [-8.7162, -6.9061, 0.6399], [-7.7003, -3.2424, 3.0316], [-4.4325, -7.7292, -5.4125], [-9.8516, -5.4805, 2.7542], [-6.6304, -1.8294, 0.4023], [-9.9419, -1.8398, 1.9727], [-6.5171, -12.7877, -0.3945], [-5.4509, -11.367, -3.0214], [1.1324, -6.9011, 6.5135], [-4.396, -10.5411, -0.6349], [-15.3548, -11.3755, -4.1302], [-14.2878, -7.677, -1.7704], [-8.7714, -6.8928, 5.4045], [-14.2999, -10.5342, -1.7502], [-4.3975, -7.7089, -0.6322], [-3.2322, -12.7878, -1.9796], [-13.2386, -9.1297, -4.3662], [-3.3548, -9.1301, -2.7914], [-6.5282, -5.4806, -5.1657], [1.1208, -11.3662, 1.7373], [-5.4627, -6.9022, -7.7975], [2.151, -10.5393, 4.1223], [-8.755, -11.3747, 0.6332], [-7.7003, -7.7186, 3.0315], [-15.3384, -6.8936, -8.9017], [-7.7134, -10.5407, 3.0049], [2.1371, -7.69, 4.0817], [-16.4004, -5.4807, -6.7578], [-6.6305, -9.1316, 0.4023], [-9.9418, -9.1212, 1.9726], [-7.435, -5.4804, -2.6514], [-10.7313, -5.4804, -4.524], [-12.3161, -1.842, -2.116], [-9.0089, -1.8251, -0.2697], [-14.0597, -5.4799, -2.768], [-4.1597, -5.4806, -4.5132], [-5.7189, -1.8271, -2.1013], [-2.4139, -1.8633, -0.2628], [-0.9243, -5.4805, 2.2512], [-4.1444, -5.4803, 0.2786], [-12.3078, -9.1282, -6.8723], [-9.0178, -9.132, -5.0208], [-0.8564, -5.4804, 6.8932], [-4.1593, -5.4803, 5.0576], [-12.3165, -9.1194, -2.1158], [-9.009, -9.1361, -0.2699], [-0.8526, -12.7878, 2.1108], [-4.1371, -12.7877, 0.275], [-5.7242, -9.1399, 2.6624], [-2.4342, -9.136, 4.5141], [-7.4417, -5.4805, 2.1257], [-10.6508, -5.4805, 0.3195], [-5.7274, -9.1422, -6.8942], [-15.6158, -9.1442, -5.0498], [-7.4474, -5.4807, 6.8819], [2.4336, -5.4805, 5.0349], [-5.7188, -9.1337, -2.1013], [-2.4137, -9.0974, -0.2627], [-7.4401, -12.7877, 2.1025], [-10.7397, -12.7879, 0.2662], [0.8563, -9.1264, 2.6408], [-9.0323, -9.1241, 4.4851]]}}, {"defect": "Al vacancy", "stoichiometric": {"effective formation energy, eV": {"r²SCAN": 1.61, "PBEsol": 1.6, "RPBE": 1.41}, "log10 of its share of the sites at 400 °C": {"r²SCAN": -10.9, "PBEsol": -10.8, "RPBE": -9.4}}, "0.2 at.% more Al": {"effective formation energy, eV": {"r²SCAN": 1.99, "PBEsol": 1.95, "RPBE": 1.73}, "log10 of its share of the sites at 400 °C": {"r²SCAN": -12.6, "PBEsol": -12.4, "RPBE": -10.7}}, "0.2 at.% more Ni": {"effective formation energy, eV": {"r²SCAN": 1.33, "PBEsol": 1.34, "RPBE": 1.17}, "log10 of its share of the sites at 400 °C": {"r²SCAN": -9.6, "PBEsol": -9.6, "RPBE": -8.4}}, "r²SCAN relaxation volume": -4.1, "in r²SCAN": {"parts": [{"part": "Al vacancy", "site's multiplicity and symmetry": "8, 1", "neighbours": {"Ni": "1 at 2.48, 2 at 2.53", "Al": "1 at 2.53, 1 at 2.55, 1 at 2.58, 1 at 2.62, 2 at 2.77, 1 at 2.83"}, "neighbours in the perfect cell": {"Ni": "2 at 2.43, 1 at 2.46", "Al": "1 at 2.72, 2 at 2.73, 1 at 2.78, 2 at 2.83, 1 at 2.87"}, "neighbours' mean Bader charges": {"Ni": -4.06, "Al": 1.42}}]}}, {"defect": "Ni vacancy", "stoichiometric": {"effective formation energy, eV": {"r²SCAN": 1.12, "PBEsol": 1.05, "RPBE": 0.97}, "log10 of its share of the sites at 400 °C": {"r²SCAN": -7.7, "PBEsol": -7.2, "RPBE": -6.6}}, "0.2 at.% more Al": {"effective formation energy, eV": {"r²SCAN": 0.0, "PBEsol": 0.0, "RPBE": 0.0}, "log10 of its share of the sites at 400 °C": {"r²SCAN": -2.6, "PBEsol": -2.6, "RPBE": -2.6}}, "0.2 at.% more Ni": {"effective formation energy, eV": {"r²SCAN": 1.96, "PBEsol": 1.84, "RPBE": 1.7}, "log10 of its share of the sites at 400 °C": {"r²SCAN": -11.6, "PBEsol": -10.7, "RPBE": -9.6}}, "r²SCAN relaxation volume": -3.9, "in r²SCAN": {"parts": [{"part": "Ni vacancy", "neighbours": {"Al": "1 at 2.33, 2 at 2.36, 3 at 2.40, 2 at 2.42, 1 at 2.78"}, "neighbours in the perfect cell": {"Al": "5 at 2.43, 3 at 2.46, 1 at 2.68"}}]}, "structure": {"elements, in order": "Al96Ni31", "positions": [[-13.1068, -5.4806, -0.4032], [-12.031, -4.0761, -3.0034], [-12.031, -6.8848, -3.0033], [-10.9887, -3.2309, -0.6175], [-8.6452, -4.0666, -4.0975], [-1.1293, -7.7215, 7.7973], [-8.6452, -6.8944, -4.0974], [-7.7275, -3.2708, -1.7161], [-4.4066, -7.7147, 8.8933], [-9.7409, -5.4804, -1.9789], [-0.0754, -9.1411, 5.163], [-3.3385, -9.1466, 6.7442], [-6.5466, -5.4805, -0.4949], [-5.5269, -4.0763, -3.0329], [-5.5269, -6.8844, -3.0331], [-4.4345, -3.2444, -0.6448], [-15.3467, -4.0707, -4.1231], [-7.7079, -7.73, 7.78], [-15.3468, -6.8903, -4.1231], [-14.2909, -3.2435, -1.7445], [2.1564, -7.7238, 8.8892], [-3.2567, -5.4803, -1.9902], [-6.6322, -9.1447, 5.1686], [3.2185, -9.1463, 6.7492], [-6.5191, -5.4805, 4.3795], [-5.4755, -4.068, 1.7299], [-5.4756, -6.8929, 1.7299], [-4.418, -3.2489, 4.1193], [-2.1806, -4.0686, 0.6312], [-7.725, -7.7162, -6.5316], [-2.1805, -6.8924, 0.6312], [-1.128, -3.2473, 3.0145], [-10.956, -7.7039, -5.3926], [-3.2415, -5.4804, 2.7762], [-0.0611, -1.8256, 0.4013], [-3.3636, -1.8382, 1.9756], [-13.0998, -12.7877, -0.4042], [-12.0414, -11.3708, -3.0239], [-5.4579, -6.8974, 6.511], [-10.9902, -10.5535, -0.6415], [-8.7485, -11.3727, -4.1292], [-7.7275, -7.6905, -1.7159], [-2.1651, -6.8953, 5.4055], [-7.7127, -10.5465, -1.7374], [-10.9888, -7.7301, -0.6174], [-9.8167, -12.7878, -1.9813], [-6.6587, -9.127, -4.3718], [-9.9219, -9.1217, -2.7907], [-13.0685, -5.4805, -5.1465], [-5.4564, -11.3732, 1.7512], [-12.0399, -6.895, -7.7837], [-4.3726, -10.5643, 4.1423], [-2.1835, -11.3741, 0.6162], [-1.1281, -7.7136, 3.0144], [-8.767, -6.8941, -8.9187], [-1.1416, -10.552, 3.0033], [-4.418, -7.7119, 4.1192], [-9.8089, -5.4804, -6.7558], [-0.0611, -9.1353, 0.4013], [-3.3635, -9.1228, 1.9757], [0.0561, -5.4805, 4.3608], [1.1218, -4.0686, 1.7433], [1.1218, -6.8923, 1.7434], [2.1703, -3.2452, 4.1219], [-8.7147, -4.0813, 0.6165], [-14.2895, -7.7188, -6.5027], [-8.7148, -6.8796, 0.6166], [-7.7018, -3.2373, 3.0273], [-4.4143, -7.7306, -5.3994], [-9.8231, -5.4804, 2.7758], [-6.6389, -1.8047, 0.4175], [-9.9397, -1.8259, 1.9864], [-6.5196, -12.7876, -0.3997], [-5.4719, -11.365, -3.0275], [1.1115, -6.903, 6.5074], [-4.4271, -10.5444, -0.6456], [-15.3388, -11.3744, -4.1273], [-14.2909, -7.7175, -1.7445], [-8.7553, -6.8939, 5.4075], [-14.2913, -10.5383, -1.7548], [-4.4345, -7.7165, -0.6449], [-3.2478, -12.7878, -1.9856], [-13.2157, -9.1235, -4.3663], [-3.3648, -9.1219, -2.7857], [-6.5145, -5.4804, -5.2769], [1.1276, -11.3679, 1.7423], [-5.4557, -6.9003, -7.7926], [2.1691, -10.5376, 4.1355], [-8.7491, -11.3834, 0.656], [-7.7018, -7.7236, 3.0273], [-15.3325, -6.8849, -8.8789], [-7.706, -10.5494, 3.0322], [2.1702, -7.7158, 4.122], [-16.4089, -5.4805, -6.7324], [-6.6391, -9.1562, 0.4177], [-9.9397, -9.1352, 1.9867], [-10.6513, -5.4805, -4.44], [-12.2989, -1.8344, -2.1094], [-9.0136, -1.8105, -0.248], [-14.0229, -5.4805, -2.6588], [-4.1961, -5.4804, -4.4707], [-5.7438, -1.8398, -2.118], [-2.4381, -1.8269, -0.2725], [-0.8604, -5.4804, 2.1006], [-4.1619, -5.4805, 0.26], [-12.3044, -9.124, -6.8614], [-9.0193, -9.1456, -5.054], [-0.8611, -5.4804, 6.886], [-4.1445, -5.4804, 5.0407], [-12.2988, -9.1265, -2.1094], [-9.014, -9.1506, -0.2476], [-0.8576, -12.7878, 2.0455], [-4.1554, -12.7877, 0.2695], [-5.7209, -9.1442, 2.6734], [-2.436, -9.1225, 4.4808], [-7.4476, -5.4805, 2.1496], [-10.7238, -5.4805, 0.2596], [-5.7357, -9.131, -6.8746], [-15.5998, -9.1343, -5.0356], [-7.4439, -5.4805, 6.8873], [2.4283, -5.4805, 5.0428], [-5.7435, -9.1209, -2.1181], [-2.4381, -9.134, -0.2725], [-7.4365, -12.7878, 2.1483], [-10.7287, -12.7878, 0.2779], [0.8477, -9.1372, 2.6603], [-9.0164, -9.134, 4.4993]]}}, {"defect": "Al on Ni's site", "stoichiometric": {"effective formation energy, eV": {"r²SCAN": 1.66, "PBEsol": 1.61, "RPBE": 1.47}, "log10 of its share of the sites at 400 °C": {"r²SCAN": -11.7, "PBEsol": -11.3, "RPBE": -10.3}}, "0.2 at.% more Al": {"effective formation energy, eV": {"r²SCAN": 0.16, "PBEsol": 0.2, "RPBE": 0.17}, "log10 of its share of the sites at 400 °C": {"r²SCAN": -4.8, "PBEsol": -5.1, "RPBE": -4.9}}, "0.2 at.% more Ni": {"effective formation energy, eV": {"r²SCAN": 2.77, "PBEsol": 2.66, "RPBE": 2.44}, "log10 of its share of the sites at 400 °C": {"r²SCAN": -16.8, "PBEsol": -16.0, "RPBE": -14.3}}, "r²SCAN relaxation volume": 11.9, "in r²SCAN": {"parts": [{"part": "Al on Ni's site", "neighbours": {"Al": "2 at 2.53, 1 at 2.55, 2 at 2.57, 2 at 2.65, 1 at 2.67, 1 at 2.78"}}]}, "structure": {"elements, in order": "Al97Ni31", "positions": [[-13.1011, -5.4805, -0.4068], [-12.0944, -4.0399, -3.0488], [-12.0944, -6.9211, -3.0487], [-11.0117, -3.2343, -0.6469], [-8.8045, -4.0128, -4.1607], [-1.1188, -7.6833, 7.8069], [-8.8046, -6.9484, -4.1604], [-7.6825, -3.1181, -1.7354], [-4.42, -7.7125, 8.8962], [-9.9838, -5.4804, -2.0228], [-0.05, -9.1344, 5.1589], [-3.356, -9.0995, 6.7478], [-6.4913, -5.4811, -0.2108], [-5.2721, -3.9481, -3.065], [-5.272, -7.0128, -3.0651], [-4.4205, -3.232, -0.6148], [-15.3556, -4.0533, -4.1028], [-7.7064, -7.7156, 7.7973], [-15.3557, -6.9076, -4.1028], [-14.2979, -3.2348, -1.7301], [2.1674, -7.7086, 8.9008], [-3.2224, -5.4804, -1.9417], [-6.6512, -9.1127, 5.1674], [3.2538, -9.1005, 6.7626], [-6.5187, -5.4806, 4.371], [-5.4258, -4.0538, 1.7974], [-5.4257, -6.9071, 1.7977], [-4.4167, -3.2404, 4.1464], [-2.1624, -4.0638, 0.6468], [-7.7129, -7.725, -6.5278], [-2.1624, -6.8972, 0.6468], [-1.1152, -3.2463, 3.0213], [-11.0256, -7.7227, -5.4172], [-3.207, -5.4804, 2.8037], [-0.0601, -1.8279, 0.4009], [-3.3592, -1.8361, 1.9894], [-13.1097, -12.7877, -0.4043], [-12.0459, -11.3799, -3.0217], [-5.4624, -6.8885, 6.5131], [-11.0036, -10.556, -0.6386], [-8.7389, -11.3783, -4.1305], [-7.6827, -7.843, -1.7352], [-2.1554, -6.89, 5.4043], [-7.7022, -10.585, -1.7277], [-11.0118, -7.7268, -0.6469], [-9.8124, -12.7878, -1.9861], [-6.6335, -9.1336, -4.3759], [-9.9395, -9.1692, -2.7869], [-13.1258, -5.4806, -5.1647], [-5.4709, -11.3761, 1.7431], [-12.0543, -6.8921, -7.7917], [-4.4422, -10.5456, 4.1176], [-2.1748, -11.3763, 0.635], [-1.1152, -7.7147, 3.0212], [-8.7582, -6.8919, -8.8998], [-1.1294, -10.5432, 3.0069], [-4.4167, -7.7207, 4.1464], [-9.8278, -5.4805, -6.757], [-0.0602, -9.1332, 0.401], [-3.3592, -9.1251, 1.9893], [0.0696, -5.4805, 4.359], [1.1275, -4.0654, 1.7341], [1.1275, -6.8956, 1.7341], [2.1726, -3.2473, 4.1157], [-8.743, -4.0688, 0.6079], [-14.3028, -7.7154, -6.4974], [-8.7432, -6.8924, 0.6082], [-7.7135, -3.2455, 3.0121], [-4.3776, -7.7272, -5.4735], [-9.8106, -5.4804, 2.771], [-6.6408, -1.7951, 0.4255], [-9.9349, -1.8492, 1.967], [-6.5223, -12.7879, -0.3961], [-5.4538, -11.3797, -3.0338], [1.1298, -6.8883, 6.5011], [-4.4162, -10.5595, -0.6341], [-15.3353, -11.3775, -4.1286], [-14.2979, -7.7263, -1.7301], [-8.752, -6.8907, 5.4063], [-14.2898, -10.5527, -1.7375], [-4.4205, -7.7288, -0.6148], [-3.2327, -12.7877, -1.9794], [-13.2347, -9.1555, -4.3675], [-3.3297, -9.1678, -2.7723], [-6.509, -5.4805, -5.2326], [1.1143, -11.375, 1.73], [-5.4692, -6.8933, -7.8049], [2.2058, -10.5409, 4.0615], [-8.7574, -11.3781, 0.6508], [-7.7135, -7.7156, 3.0121], [-15.3408, -6.8904, -8.8841], [-7.7194, -10.553, 3.0376], [2.1727, -7.7135, 4.1157], [-16.4085, -5.4805, -6.7696], [-6.6409, -9.1655, 0.4257], [-9.9349, -9.1121, 1.9673], [-7.3808, -5.4806, -2.5979], [-10.7347, -5.4805, -4.4794], [-12.3137, -1.8182, -2.1125], [-9.0252, -1.8124, -0.268], [-14.0398, -5.4805, -2.6493], [-4.1558, -5.4804, -4.5249], [-5.7149, -1.8006, -2.1101], [-2.4363, -1.8225, -0.257], [-0.8448, -5.4805, 2.1057], [-4.1382, -5.4805, 0.2996], [-12.3184, -9.1295, -6.8688], [-9.025, -9.1495, -5.0533], [-0.849, -5.4805, 6.8765], [-4.1406, -5.4806, 5.0446], [-12.3137, -9.1429, -2.1125], [-9.0254, -9.1489, -0.2678], [-0.8655, -12.7878, 2.0913], [-4.1489, -12.7877, 0.2779], [-5.735, -9.1388, 2.6661], [-2.4416, -9.1189, 4.4814], [-7.4316, -5.4806, 2.1218], [-10.722, -5.4806, 0.2614], [-5.7311, -9.1324, -6.8848], [-15.5983, -9.1454, -5.0444], [-7.442, -5.4805, 6.8817], [2.4397, -5.4804, 5.0271], [-5.715, -9.1601, -2.1101], [-2.4365, -9.1385, -0.2571], [-7.4457, -12.7878, 2.1276], [-10.7338, -12.7879, 0.2667], [0.8524, -9.1358, 2.6501], [-9.0148, -9.1229, 4.4906]]}}, {"defect": "Ni on Al's site", "stoichiometric": {"effective formation energy, eV": {"r²SCAN": 1.12, "PBEsol": 1.05, "RPBE": 0.97}, "log10 of its share of the sites at 400 °C": {"r²SCAN": -7.9, "PBEsol": -7.4, "RPBE": -6.8}}, "0.2 at.% more Al": {"effective formation energy, eV": {"r²SCAN": 2.61, "PBEsol": 2.46, "RPBE": 2.27}, "log10 of its share of the sites at 400 °C": {"r²SCAN": -14.7, "PBEsol": -13.5, "RPBE": -12.1}}, "0.2 at.% more Ni": {"effective formation energy, eV": {"r²SCAN": 0.0, "PBEsol": 0.0, "RPBE": 0.0}, "log10 of its share of the sites at 400 °C": {"r²SCAN": -2.7, "PBEsol": -2.7, "RPBE": -2.7}}, "r²SCAN relaxation volume": -5.0, "in r²SCAN": {"parts": [{"part": "Ni on Al's site", "site's multiplicity and symmetry": "8, 1", "neighbours": {"Ni": "1 at 2.50, 1 at 2.51, 1 at 2.63", "Al": "1 at 2.52, 1 at 2.56, 2 at 2.64, 2 at 2.66, 1 at 2.75, 1 at 2.83"}, "Bader charge": -1.07, "Bader volume": 16.8}]}, "structure": {"elements, in order": "Al95Ni33", "positions": [[-13.0818, -5.4896, -0.4442], [-12.0542, -6.8124, -3.0248], [-11.1108, -3.2915, -0.7247], [-8.7192, -4.0991, -4.1821], [-1.1464, -7.7444, 7.7772], [-8.7396, -6.9205, -4.1107], [-7.7178, -3.2411, -1.7607], [-4.3801, -7.7103, 8.8836], [-9.9094, -5.3645, -2.0591], [-0.0546, -9.1276, 5.168], [-3.4709, -9.3127, 6.6897], [-6.5295, -5.4774, -0.3943], [-5.4718, -4.0671, -3.0275], [-5.4747, -6.8966, -3.0212], [-4.4154, -3.2448, -0.635], [-15.3715, -4.0585, -4.1061], [-7.7328, -7.6895, 7.7935], [-15.3356, -6.8776, -4.1465], [-14.1413, -3.269, -1.7789], [2.1719, -7.7247, 8.8981], [-3.2417, -5.4885, -1.9794], [-6.6332, -9.3037, 5.2588], [3.2517, -9.1406, 6.7735], [-6.5336, -5.4536, 4.3644], [-5.4696, -4.0715, 1.7461], [-5.4641, -6.9042, 1.7508], [-4.4127, -3.2425, 4.1213], [-2.1391, -4.0766, 0.598], [-7.6977, -7.7212, -6.512], [-2.1665, -6.8959, 0.6358], [-1.1162, -3.2478, 3.0093], [-10.991, -7.7479, -5.3952], [-3.23, -5.4779, 2.7745], [-0.0569, -1.7943, 0.4062], [-3.3471, -1.8338, 1.9702], [-13.1071, -12.7752, -0.3943], [-12.0442, -11.3621, -3.0237], [-5.4834, -6.8688, 6.5143], [-10.9928, -10.5349, -0.6405], [-8.7409, -11.3851, -4.1386], [-7.7087, -7.7202, -1.7305], [-2.184, -6.9052, 5.4004], [-7.7083, -10.5609, -1.7359], [-10.9793, -7.7067, -0.6649], [-9.8159, -12.7581, -1.9861], [-6.641, -9.1392, -4.3685], [-9.9244, -9.1467, -2.7931], [-13.0699, -5.3158, -5.0569], [-5.4509, -11.3839, 1.7858], [-12.0412, -6.89, -7.7718], [-4.4393, -10.5706, 4.2542], [-2.1666, -11.371, 0.6375], [-1.1185, -7.7239, 3.0196], [-8.752, -6.897, -8.8912], [-1.1017, -10.5401, 3.0134], [-4.4339, -7.7368, 4.151], [-9.7879, -5.4753, -6.7481], [-0.0555, -9.1245, 0.396], [-3.3576, -9.1664, 2.0149], [0.0649, -5.4938, 4.3614], [1.1246, -4.0626, 1.7217], [1.1245, -6.8903, 1.734], [2.1678, -3.2432, 4.1182], [-8.7925, -4.0691, 0.6167], [-14.279, -7.7142, -6.5048], [-8.7499, -6.9011, 0.6558], [-7.7229, -3.2384, 3.0069], [-4.4179, -7.7196, -5.4055], [-9.8205, -5.4771, 2.7846], [-6.657, -1.8331, 0.3908], [-9.9417, -1.827, 1.9679], [-6.52, -12.7935, -0.3895], [-5.4679, -11.3778, -3.0273], [1.1244, -6.9022, 6.516], [-4.4204, -10.5517, -0.6311], [-15.3442, -11.3615, -4.1257], [-14.2901, -7.7191, -1.7556], [-8.7537, -6.8859, 5.4115], [-14.2903, -10.5278, -1.7443], [-4.4245, -7.7228, -0.6321], [-3.243, -12.7888, -1.9801], [-13.2325, -9.139, -4.3682], [-3.3609, -9.125, -2.7835], [-6.5145, -5.4963, -5.1805], [1.1374, -11.3676, 1.7395], [-5.4434, -6.8876, -7.789], [2.1665, -10.5431, 4.1266], [-8.7472, -11.3776, 0.6523], [-7.6787, -7.7239, 3.071], [-15.3273, -6.8987, -8.8893], [-7.7292, -10.5385, 3.0219], [2.1704, -7.7169, 4.1301], [-16.3979, -5.4774, -6.7411], [-6.6424, -9.1475, 0.4167], [-9.9251, -9.1277, 1.9905], [-7.4603, -5.4794, -2.6434], [-10.6878, -5.5444, -4.5439], [-12.3375, -1.7146, -2.0547], [-9.0393, -1.8439, -0.2889], [-14.064, -5.5007, -2.6653], [-4.1622, -5.4801, -4.4955], [-5.7291, -1.832, -2.1108], [-2.4172, -1.8418, -0.29], [-0.8573, -5.4847, 2.1114], [-4.1473, -5.4816, 0.2764], [-12.3127, -9.1347, -6.8898], [-9.0073, -9.1532, -5.0473], [-0.8642, -5.5019, 6.885], [-4.1547, -5.4821, 5.0313], [-12.3008, -9.1127, -2.1296], [-9.0133, -9.1314, -0.2637], [-0.8453, -12.783, 2.1071], [-4.1491, -12.79, 0.2813], [-5.72, -9.1496, 2.6761], [-2.427, -9.1375, 4.4964], [-7.4491, -5.4818, 2.109], [-10.7286, -5.4915, 0.2628], [-5.7242, -9.1332, -6.883], [-15.6013, -9.1235, -5.0378], [-7.4512, -5.4544, 6.8869], [2.4326, -5.4775, 5.0385], [-5.731, -9.1418, -2.1112], [-2.4379, -9.1292, -0.2597], [-7.4346, -12.7873, 2.1577], [-10.7249, -12.7819, 0.2648], [0.8679, -9.1282, 2.6432], [-9.0137, -9.1308, 4.5181], [-11.9432, -3.9871, -3.0469]]}}, {"defect": "Ni on Al's site", "stoichiometric": {"effective formation energy, eV": {"r²SCAN": 1.5, "PBEsol": 1.44, "RPBE": 1.29}, "log10 of its share of the sites at 400 °C": {"r²SCAN": -11.1, "PBEsol": -10.6, "RPBE": -9.4}}, "0.2 at.% more Al": {"effective formation energy, eV": {"r²SCAN": 3.0, "PBEsol": 2.85, "RPBE": 2.59}, "log10 of its share of the sites at 400 °C": {"r²SCAN": -17.9, "PBEsol": -16.7, "RPBE": -14.8}}, "0.2 at.% more Ni": {"effective formation energy, eV": {"r²SCAN": 0.39, "PBEsol": 0.39, "RPBE": 0.32}, "log10 of its share of the sites at 400 °C": {"r²SCAN": -5.9, "PBEsol": -5.9, "RPBE": -5.3}}, "r²SCAN relaxation volume": -3.6, "in r²SCAN": {"parts": [{"part": "Ni on Al's site", "site's multiplicity and symmetry": "4, .m.", "neighbours": {"Al": "2 at 2.52, 2 at 2.64, 2 at 2.70", "Ni": "1 at 2.54, 1 at 2.64, 1 at 2.69"}, "Bader charge": -0.88, "Bader volume": 17.1}]}}, {"defect": "Al on Ni's site and Ni interstitial, which the Al interstitial can turn into", "stoichiometric": {"effective formation energy, eV": {"r²SCAN": 2.02, "PBEsol": 2.0, "RPBE": 1.84}, "log10 of its share of the sites at 400 °C": {"r²SCAN": -14.1, "PBEsol": -14.0, "RPBE": -12.7}}, "0.2 at.% more Al": {"effective formation energy, eV": {"r²SCAN": 1.65, "PBEsol": 1.65, "RPBE": 1.52}, "log10 of its share of the sites at 400 °C": {"r²SCAN": -12.4, "PBEsol": -12.4, "RPBE": -11.4}}, "0.2 at.% more Ni": {"effective formation energy, eV": {"r²SCAN": 2.3, "PBEsol": 2.27, "RPBE": 2.08}, "log10 of its share of the sites at 400 °C": {"r²SCAN": -15.4, "PBEsol": -15.1, "RPBE": -13.8}}, "r²SCAN relaxation volume": 19.4, "in r²SCAN": {"parts": [{"part": "Al on Ni's site", "neighbours": {"Ni": "1 at 2.42", "Al": "3 at 2.59, 1 at 2.63, 1 at 2.65, 1 at 2.67, 1 at 2.70, 1 at 2.71, 1 at 2.90"}}, {"part": "Ni interstitial", "neighbours": {"Al": "2 at 2.27, 1 at 2.30, 1 at 2.42, 2 at 2.46, 1 at 2.52, 1 at 2.58", "Ni": "1 at 2.64, 1 at 2.82"}}], "the parts' distances from each other, from an antisite's lattice site": [2.65], "other atoms far off any site, with that distance": [["Al", 0.71]]}, "structure": {"elements, in order": "Al97Ni32", "positions": [[-13.0792, -5.4819, -0.4204], [-12.1007, -4.0422, -3.0396], [-12.1092, -6.9355, -3.0677], [-10.9605, -3.228, -0.6551], [-8.8105, -4.0828, -4.2024], [-1.1146, -7.5948, 7.8444], [-8.7796, -6.9329, -4.1371], [-7.8741, -2.8766, -2.0256], [-4.4568, -7.6914, 8.9175], [-10.0207, -5.4997, -2.0423], [-0.0046, -9.1123, 5.1351], [-3.47, -8.9891, 6.712], [-6.5049, -6.1254, -0.0934], [-5.2475, -3.943, -3.0283], [-5.3267, -7.0034, -3.0601], [-4.1556, -3.1684, -0.6877], [-15.366, -4.0556, -4.0889], [-7.7123, -7.6965, 7.8063], [-15.3386, -6.9163, -4.1215], [-14.3136, -3.2351, -1.7258], [2.1895, -7.6902, 8.8965], [-3.1955, -5.5282, -1.9644], [-6.6553, -9.1272, 5.1835], [3.2473, -9.0477, 6.7144], [-6.516, -5.4858, 4.3701], [-5.5316, -4.0594, 1.616], [-5.3027, -6.8957, 1.9571], [-4.4441, -3.2659, 4.0887], [-2.101, -4.0715, 0.6651], [-7.7119, -7.7197, -6.5143], [-2.1578, -6.8906, 0.6605], [-1.0971, -3.2395, 3.0337], [-11.0185, -7.7365, -5.4236], [-3.1799, -5.4389, 2.8046], [-0.0286, -1.8288, 0.4053], [-3.3611, -1.8477, 1.9914], [-13.1103, -12.771, -0.3984], [-12.051, -11.3757, -3.0386], [-5.485, -6.8734, 6.5229], [-11.0268, -10.566, -0.6417], [-8.7535, -11.3696, -4.1287], [-7.7707, -7.8669, -1.7669], [-2.1316, -6.8649, 5.3969], [-7.7066, -10.5775, -1.712], [-11.0354, -7.7278, -0.6686], [-9.8211, -12.7951, -1.9854], [-6.6367, -9.1215, -4.3711], [-9.9715, -9.1843, -2.8051], [-13.1289, -5.4813, -5.1637], [-5.4697, -11.3777, 1.7564], [-12.0621, -6.9094, -7.804], [-4.4375, -10.5596, 4.132], [-2.1752, -11.3718, 0.6524], [-1.1081, -7.7147, 3.03], [-8.7479, -6.8641, -8.8847], [-1.123, -10.5409, 3.0177], [-4.3936, -7.7587, 4.2156], [-9.8348, -5.4953, -6.7554], [-0.0557, -9.1257, 0.4109], [-3.3454, -9.1287, 2.0081], [0.0824, -5.467, 4.3605], [1.1293, -4.0562, 1.721], [1.1502, -6.8907, 1.7305], [2.1661, -3.2402, 4.1185], [-8.5416, -4.116, 0.429], [-14.2997, -7.7344, -6.5151], [-8.8675, -6.9627, 0.6965], [-7.7136, -3.2681, 2.9865], [-4.3702, -7.7309, -5.4687], [-9.8051, -5.3976, 2.7533], [-6.6424, -1.8344, 0.3616], [-9.927, -1.8939, 1.9445], [-6.5258, -12.7523, -0.3805], [-5.4516, -11.3663, -3.0323], [1.1334, -6.8709, 6.4979], [-4.4203, -10.5523, -0.6288], [-15.3292, -11.3752, -4.1367], [-14.3029, -7.7266, -1.7275], [-8.7384, -6.8811, 5.3927], [-14.2958, -10.5519, -1.7322], [-4.3634, -7.7605, -0.6172], [-3.2328, -12.7815, -1.9824], [-13.2336, -9.1703, -4.3893], [-3.3419, -9.1695, -2.7923], [-6.5191, -5.4784, -5.1728], [1.114, -11.3692, 1.7455], [-5.4721, -6.8831, -7.784], [2.1989, -10.5482, 4.0888], [-8.7701, -11.3874, 0.6585], [-7.6962, -7.754, 3.022], [-15.3651, -6.88, -8.8628], [-7.7135, -10.5637, 3.0462], [2.1999, -7.6943, 4.0998], [-16.4128, -5.4717, -6.7467], [-6.6563, -9.1109, 0.4436], [-9.9378, -9.1731, 1.988], [-7.4035, -5.3858, -2.4084], [-10.7445, -5.4968, -4.4858], [-12.3379, -1.8187, -2.0929], [-9.0577, -1.7588, -0.2881], [-14.0311, -5.4848, -2.6562], [-4.1596, -5.4905, -4.4943], [-5.7144, -1.7668, -2.1149], [-2.3731, -1.7796, -0.2103], [-0.8251, -5.4872, 2.115], [-4.1317, -5.4829, 0.2616], [-12.3233, -9.1405, -6.8892], [-9.0324, -9.1534, -5.0566], [-0.8461, -5.4549, 6.8758], [-4.1442, -5.4828, 5.0262], [-12.3289, -9.148, -2.1236], [-9.0614, -9.1794, -0.2595], [-0.8621, -12.7812, 2.1188], [-4.1519, -12.7787, 0.2853], [-5.7153, -9.1539, 2.6868], [-2.4226, -9.1295, 4.5188], [-7.4468, -5.5476, 2.1539], [-10.6988, -5.4633, 0.2564], [-5.7239, -9.1244, -6.8802], [-15.5941, -9.154, -5.0575], [-7.4467, -5.4723, 6.8842], [2.4471, -5.4726, 5.0252], [-5.7272, -9.1518, -2.1062], [-2.4272, -9.1407, -0.2445], [-7.4463, -12.7939, 2.1332], [-10.7477, -12.78, 0.2778], [0.8564, -9.1327, 2.6681], [-9.0112, -9.1313, 4.4919], [-6.2734, -3.9834, -0.7957]]}}, {"defect": "Al interstitial", "stoichiometric": {"effective formation energy, eV": {"r²SCAN": 2.39, "PBEsol": 2.41, "RPBE": 2.22}, "log10 of its share of the sites at 400 °C": {"r²SCAN": -16.2, "PBEsol": -16.4, "RPBE": -14.9}}, "0.2 at.% more Al": {"effective formation energy, eV": {"r²SCAN": 2.02, "PBEsol": 2.06, "RPBE": 1.89}, "log10 of its share of the sites at 400 °C": {"r²SCAN": -14.5, "PBEsol": -14.8, "RPBE": -13.5}}, "0.2 at.% more Ni": {"effective formation energy, eV": {"r²SCAN": 2.67, "PBEsol": 2.68, "RPBE": 2.46}, "log10 of its share of the sites at 400 °C": {"r²SCAN": -17.5, "PBEsol": -17.5, "RPBE": -15.9}}, "r²SCAN relaxation volume": 15.6, "in r²SCAN": {"parts": [{"part": "Al interstitial", "neighbours": {"Al": "1 at 2.39, 1 at 2.43, 1 at 2.47, 1 at 2.59, 2 at 2.63, 1 at 2.75", "Ni": "1 at 2.52, 2 at 2.60"}}], "other atoms far off any site, with that distance": [["Al", 0.93]]}}, {"defect": "Ni interstitial", "stoichiometric": {"effective formation energy, eV": {"r²SCAN": 1.17, "PBEsol": 1.16, "RPBE": 1.09}, "log10 of its share of the sites at 400 °C": {"r²SCAN": -8.5, "PBEsol": -8.4, "RPBE": -7.9}}, "0.2 at.% more Al": {"effective formation energy, eV": {"r²SCAN": 2.29, "PBEsol": 2.21, "RPBE": 2.07}, "log10 of its share of the sites at 400 °C": {"r²SCAN": -13.6, "PBEsol": -13.0, "RPBE": -11.9}}, "0.2 at.% more Ni": {"effective formation energy, eV": {"r²SCAN": 0.33, "PBEsol": 0.37, "RPBE": 0.36}, "log10 of its share of the sites at 400 °C": {"r²SCAN": -4.6, "PBEsol": -4.9, "RPBE": -4.8}}, "r²SCAN relaxation volume": 8.8, "in r²SCAN": {"parts": [{"part": "Ni interstitial", "neighbours": {"Al": "1 at 2.22, 2 at 2.26, 1 at 2.40, 2 at 2.44, 1 at 2.57", "Ni": "1 at 2.62, 1 at 2.71"}}], "other atoms far off any site, with that distance": [["Al", 0.62]]}, "structure": {"elements, in order": "Al96Ni33", "positions": [[-13.1138, -5.4853, -0.42], [-12.0368, -4.0569, -3.0133], [-12.0573, -6.8954, -3.0408], [-11.001, -3.224, -0.6287], [-8.7634, -4.0594, -4.1171], [-1.1393, -7.7049, 7.8212], [-8.7619, -6.8931, -4.1326], [-7.709, -3.2338, -1.7454], [-4.4142, -7.6991, 8.9154], [-9.8234, -5.4789, -1.9879], [-0.1039, -9.0932, 5.1906], [-3.3555, -9.1224, 6.7645], [-6.531, -5.4734, -0.3984], [-5.4572, -4.0752, -3.0193], [-5.4781, -6.8363, -2.9555], [-4.4087, -3.2436, -0.6475], [-15.3579, -4.0557, -4.1374], [-7.7113, -7.7212, 7.7913], [-15.3352, -6.8963, -4.1674], [-14.2817, -3.2412, -1.7377], [2.1894, -7.7254, 8.8786], [-3.2194, -5.4816, -1.9972], [-6.6519, -9.1222, 5.1846], [3.238, -9.1431, 6.748], [-6.5238, -5.4831, 4.3717], [-5.4518, -4.092, 1.7291], [-5.4608, -6.8987, 1.7324], [-4.4165, -3.2582, 4.1173], [-2.1692, -4.0711, 0.631], [-7.6625, -7.7221, -6.501], [-2.1662, -6.8981, 0.6288], [-1.1551, -3.2573, 3.0127], [-11.0164, -7.7187, -5.4158], [-3.231, -5.4959, 2.7816], [-0.051, -1.7761, 0.422], [-3.3201, -1.8235, 1.9798], [-13.0964, -12.8607, -0.373], [-12.0283, -11.3827, -3.0092], [-5.4528, -6.8944, 6.5182], [-10.9875, -10.5177, -0.6445], [-8.7722, -11.3832, -4.1288], [-7.7162, -7.7111, -1.7484], [-2.1795, -6.8932, 5.4214], [-7.6957, -10.5231, -1.7893], [-10.9976, -7.7066, -0.6495], [-9.8075, -12.7823, -1.9722], [-6.7391, -9.2291, -4.325], [-9.9414, -9.1219, -2.7956], [-13.0806, -5.4374, -5.1515], [-5.4509, -11.3793, 1.7303], [-11.9862, -6.894, -7.8199], [-4.4218, -10.5485, 4.1235], [-2.1505, -11.3771, 0.6494], [-1.1497, -7.7041, 3.0257], [-8.751, -6.8993, -8.881], [-1.1404, -10.546, 3.049], [-4.4204, -7.7189, 4.1229], [-9.7977, -5.4818, -6.7367], [-0.0633, -9.0797, 0.3827], [-3.3482, -9.1395, 1.9765], [0.0511, -5.4707, 4.3714], [1.1032, -4.0711, 1.7272], [1.1096, -6.8801, 1.7326], [2.1616, -3.2988, 4.1158], [-8.7529, -4.0561, 0.6434], [-14.027, -7.7745, -6.4269], [-8.7604, -6.8916, 0.637], [-7.6837, -3.2581, 3.0285], [-4.6089, -7.9066, -5.151], [-9.8183, -5.4886, 2.7736], [-6.6449, -1.824, 0.3915], [-9.9368, -1.8481, 1.9984], [-6.5078, -12.8129, -0.4041], [-5.444, -11.3955, -3.0099], [1.1197, -6.8973, 6.509], [-4.407, -10.5486, -0.6461], [-15.3315, -11.3854, -4.1238], [-14.2998, -7.7169, -1.77], [-8.7494, -6.9005, 5.4117], [-14.267, -10.5651, -1.7227], [-4.4084, -7.7264, -0.639], [-3.2168, -12.7909, -1.9839], [-13.2341, -9.1965, -4.3158], [-3.3279, -9.1533, -2.7686], [-6.5522, -5.4756, -5.1456], [1.0237, -11.3037, 1.6811], [-5.2835, -6.841, -7.6215], [2.0574, -10.4685, 4.1946], [-8.6502, -11.369, 0.5207], [-7.713, -7.7225, 3.0204], [-15.3875, -6.9063, -8.7814], [-7.6487, -10.5181, 3.0237], [2.1688, -7.7069, 4.1031], [-16.4128, -4.8728, -6.8576], [-6.6361, -9.1333, 0.3873], [-9.9547, -9.2027, 1.9757], [-7.4512, -5.47, -2.6459], [-10.7251, -5.4762, -4.4906], [-12.3102, -1.8178, -2.1036], [-9.0211, -1.8293, -0.2814], [-14.0305, -5.4748, -2.6807], [-4.1603, -5.4955, -4.5739], [-5.7286, -1.8235, -2.1147], [-2.4256, -1.8316, -0.2729], [-0.8674, -5.481, 2.1093], [-4.1463, -5.4863, 0.2539], [-12.2499, -9.1774, -6.9302], [-9.0379, -9.1318, -5.0504], [-0.8579, -5.4805, 6.8917], [-4.1529, -5.485, 5.0341], [-12.3079, -9.1272, -2.1116], [-9.0104, -9.1171, -0.2792], [-0.8356, -12.7978, 2.1216], [-4.133, -12.7833, 0.2564], [-5.7192, -9.1296, 2.6411], [-2.4515, -9.1296, 4.5069], [-7.4417, -5.4902, 2.1086], [-10.7345, -5.4721, 0.2617], [-5.7564, -9.1793, -6.8666], [-15.6039, -9.1614, -5.0294], [-7.4308, -5.4833, 6.8896], [2.4383, -5.4939, 5.0369], [-5.7199, -9.1272, -2.1316], [-2.4329, -9.1374, -0.2815], [-7.4265, -12.7867, 2.1417], [-10.7348, -12.7303, 0.255], [0.8177, -9.0942, 2.6466], [-9.0282, -9.1322, 4.4921], [3.5923, 0.2665, 3.0659]]}}], "run_times": ["r²SCAN relaxation of the crystal, and its stresses in each functional, in our DFT code (16 atoms): 195 s on 16 vCPUs (AMD EPYC).", "r²SCAN relaxation in our DFT code (128 atoms): 8 s on one H200.", "r²SCAN single point, with a search for lower electronic states, in our DFT code (128 atoms): 19 s on one H200.", "PBEsol single point, with a search for lower electronic states, in our DFT code (128 atoms): 12 s on one H200.", "RPBE single point, with a search for lower electronic states, in our DFT code (128 atoms): 12 s on one H200.", "r²SCAN vibrations in our DFT code, 2 runs (128 atoms): 22 to 23 s each on one H200.", "search for forms on a learned potential, 6 runs (127 to 129 atoms): 30 to 175 s each on 16 vCPUs (AMD EPYC, Intel Xeon).", "r²SCAN single points on proposed structures in our DFT code, 7 runs (127 to 129 atoms): 25 to 379 s each on 16 vCPUs (AMD EPYC, Intel Xeon).", "r²SCAN relaxation in our DFT code, 12 runs (127 to 129 atoms): 37 to 563 s each on 16 vCPUs (AMD EPYC, Intel Xeon).", "r²SCAN single point, with a search for lower electronic states, in our DFT code, 9 runs (127 to 129 atoms): 232 to 1,229 s each on 16 vCPUs (AMD EPYC, Intel Xeon).", "PBEsol single point, with a search for lower electronic states, in our DFT code, 9 runs (127 to 129 atoms): 93 to 521 s each on 16 vCPUs (AMD EPYC, Intel Xeon).", "RPBE single point, with a search for lower electronic states, in our DFT code, 9 runs (127 to 129 atoms): 99 to 604 s each on 16 vCPUs (AMD EPYC, Intel Xeon).", "r²SCAN vibrations, for some of the atoms, in our DFT code, 41 runs (127 to 129 atoms): 1,984 to 9,174 s each on 16 vCPUs (AMD EPYC, AMD EPYC 9R45, Intel Xeon, Intel Xeon 6975P-C, Intel Xeon Platinum 8488C)."]}